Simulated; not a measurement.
{"material": "Pnma ScAlO₃(001) on Pm-3m K₃AuO(110)", "family": "junctions of semiconductors and insulators", "design": {"substrate": "K3AuO", "film": "ScAlO3", "fit": 1}, "method": "One abrupt interface between two stoichiometric slabs in vacuum, at 0 K, with the film strained to the substrate. Indices are on the axes of each space group's standard setting. Each crystal was relaxed beforehand in r²SCAN+rVV10 in VASP. The learned potential PET-MAD ranked its faces and endings, and with D3 chose the arrangement, and but for magnetic metals and some other magnets set the film's thinning and inner displacements and each slab's far face, which DFT holds as they are. r²SCAN+rVV10 in our DFT code (PAW, 480 eV, dipole correction) relaxed up to 6 Å on each side of the interface, and the same atoms of each slab alone, for up to three pairs of endings. The values are those of the pair with the highest work of separation less the cost of its two cuts, which is the potential's less what the bare slabs gain in DFT. Band edges are those of the unstrained bulk crystals in HSE06, plus any spin–orbit shift from r²SCAN in VASP, lined up by the atoms' potentials in each slab's middle, and followed to the interface along any field there.", "check_against_measurements": {"summary": "The valence offsets were compared with published measurements on 103 pairs, whatever face was measured, and the conduction offsets on 40, many of them derived from measured gaps. They were 0.91 and 0.93 eV off (root mean square). Half of the valence offsets were within 0.38 eV, but 19 missed by over 1 eV, and the worst by 3.9 eV. Sorted afterwards, those with a face that is said to be made neutral by a partly filled plane, or with a warning of a field, did no better than predicting no change, and those with a gap of over 6 eV were about 1.2 eV off. The work and the dipole are unchecked. About a fifth of the library was added after this comparison: most of its magnets, ordered alloys and semimetals, every crystal of over 24 atoms, and those with Pr, Nd or a noble gas.", "properties": {"valence offset": {"bar": "missed, with a mean error in a change of 0.92 eV, against a bar of 0.35 and 1.76 for predicting no change", "least_change_taken_as_resolved": "0.95 eV"}, "conduction offset": {"bar": "missed, with a mean error in a change of 0.70 eV, against a bar of 0.35 and 1.42 for predicting no change", "least_change_taken_as_resolved": "0.95 eV"}}}, "warnings": ["Nothing tests how far the two crystals would react in time, or whether this interface could be grown. Other faces, endings or oxygen contents can give very different values."], "caution": "Some of these results are doubtful; see the notes after them.", "substrate": {"formula": "K3AuO", "space_group": "Pm-3m", "lattice_lengths_A": [5.185, 5.185, 5.185], "face": "(110)", "cells_in_the_ending": 1, "outer_planes_before_relaxing": "K, KAuO at 1.8 Å (the cut goes through a plane of K₂, and leaves it partly filled, with K)", "on_the_relaxed_bare_face": "each element's outermost atom lies at a depth of 0.0 Å for K, 1.4 Å for O and 1.6 Å for Au", "hse06_gap_eV": 1.41, "r2scan_rvv10_gap_without_spin_orbit_coupling_eV": 0.65, "spin_orbit_coupling_included": true, "bare_ionisation_energy_eV": 2.37, "bare_electron_affinity_eV": 0.96}, "film": {"formula": "ScAlO3", "space_group": "Pnma", "lattice_lengths_A": [5.224, 7.183, 4.926], "face": "(001)", "cells_in_the_ending": 1, "outer_planes_before_relaxing": "O₂, O at 0.4 Å, Sc₂Al₂ at 0.9 Å, O at 1.5 Å", "on_the_relaxed_bare_face": "each element's outermost atom lies at a depth of 0.0 Å for O, 0.6 Å for Sc and 0.9 Å for Al", "note": "The lattice lengths are the unstrained crystal's, and the bare levels the strained film's.", "hse06_gap_eV": 6.54, "r2scan_rvv10_gap_without_spin_orbit_coupling_eV": 5.15, "spin_orbit_coupling_included": false, "bare_ionisation_energy_eV": 7.66, "bare_electron_affinity_eV": 1.13}, "fit": "1 cell of ScAlO₃(001) on 1 of K₃AuO(110), with [100] along [001], in 38.0 Å² and 110 atoms; the film is strained by +2.1% and −0.7% in the plane and −0.4% along its normal", "values": {"valence_offset_eV": -0.83, "conduction_offset_eV": 4.3, "work_of_separation_J_per_m2": 1.04, "shortest_distance_across_A": 1.98, "interface_dipole_eV": 4.46, "alignment": "straddling (type I), with the lower conduction edge in K₃AuO and the higher valence edge in K₃AuO"}, "standard_errors": {}, "definitions": {"valence_offset_eV": "The film's valence edge less the substrate's.", "conduction_offset_eV": "The film's conduction edge less the substrate's.", "work_of_separation_J_per_m2": "The energy to part the interface into two relaxed slabs, with the film still strained.", "shortest_distance_across_A": "The shortest distance between an atom of the substrate and one of the film.", "interface_dipole_eV": "How far joining raises the film's levels against the substrate's, from where a common vacuum level puts them."}, "search": ["the learned potential PET-MAD, with D3's dispersion, relaxed 32 placings, and has a work of separation of 1.14 J/m² for this one", "K₃AuO ends, before relaxing and in one cell of its face, in K, KAuO at 1.8 Å (the cut goes through a plane of K₂, and leaves it partly filled, with K)", "ScAlO₃ ends, before relaxing and in one cell of its face, in O₂, O at 0.4 Å, Sc₂Al₂ at 0.9 Å, O at 1.5 Å"], "other_endings": [], "bonding": "shortest distance across 1.98 Å (Sc–O, the film's atom first); contacts within 1.17 times their covalent radii and 0.7 Å of both atoms' shortest: Sc–O 2.6 per nm² at 1.98 Å, O–K 10.5 per nm² at 2.61–2.70 Å, Sc–K 2.6 per nm² at 3.10 Å, Al–K 2.6 per nm² at 3.11 Å", "structure": {"cell_A": [[5.185, 0.0, 0.0], [0.0, 7.333, 0.0], [0.0, 0.0, 56.0]], "symbols": "K K Au O K K K Au O K K K Au O K K K Au O K K K Au O K K K Au O K O O O Sc Al Al Sc O O O O O O Sc Al Al Sc O O O O O O Sc Al Al Sc O O O O O O Sc Al Al Sc O O O O O O Sc Al Al Sc O O O O O O Sc Al Al Sc O O O O O O Sc Al Al Sc O O O O O O Sc Al Al Sc O O O", "substrate_atoms": 30, "positions_from_the_learned_potential_A": [[2.59, 2.06, 7.38], [0.0, 6.96, 8.74], [5.18, 3.42, 9.02], [2.59, 0.08, 8.77], [2.59, 5.34, 10.44], [2.59, 1.65, 10.82], [0.0, 3.67, 12.45], [0.0, 0.0, 12.45], [2.59, 3.67, 12.45], [2.59, 1.83, 14.28], [2.59, 5.5, 14.28], [0.0, 0.0, 16.12], [0.0, 3.67, 16.12], [2.59, 0.0, 16.12], [2.59, 5.5, 17.95], [2.59, 1.83, 17.95], [0.0, 3.67, 19.78], [0.0, 0.0, 19.78], [2.59, 3.67, 19.78], [2.59, 1.83, 21.62], [2.59, 5.5, 21.62], [0.01, 0.08, 23.31], [0.0, 3.58, 23.56], [2.61, 0.0, 23.49], [2.6, 5.35, 25.0], [2.62, 1.61, 25.52], [0.06, 3.21, 27.78], [0.02, 6.96, 26.5], [2.5, 3.46, 28.51], [2.62, 6.05, 28.29], [1.84, 4.93, 48.62], [1.84, 1.66, 48.62], [3.39, 6.96, 48.29], [0.9, 3.3, 47.96], [3.45, 1.42, 47.76], [3.45, 5.17, 47.75], [1.33, 6.96, 47.86], [3.92, 3.3, 47.67], [5.1, 5.58, 46.88], [5.1, 1.01, 46.88], [2.58, 5.52, 46.19], [2.58, 1.07, 46.19], [1.23, 3.3, 45.96], [3.93, 6.96, 45.5], [0.96, 1.45, 45.37], [0.96, 5.14, 45.36], [3.2, 3.3, 45.2], [0.73, 6.96, 44.76], [4.59, 4.65, 44.4], [4.59, 1.95, 44.4], [1.99, 4.65, 43.84], [1.99, 1.94, 43.84], [3.34, 6.96, 43.5], [0.62, 3.3, 43.02], [3.56, 1.46, 42.9], [3.56, 5.13, 42.9], [1.32, 6.96, 42.78], [3.79, 3.3, 42.31], [5.13, 5.6, 41.95], [5.13, 0.99, 41.95], [2.54, 5.6, 41.4], [2.54, 0.99, 41.4], [1.2, 3.3, 41.05], [3.92, 6.96, 40.57], [0.97, 1.46, 40.45], [0.97, 5.13, 40.45], [3.21, 3.3, 40.33], [0.74, 6.96, 39.85], [4.59, 4.66, 39.5], [4.59, 1.93, 39.5], [2.0, 4.66, 38.95], [2.0, 1.93, 38.95], [3.34, 6.96, 38.59], [0.62, 3.3, 38.12], [3.56, 1.46, 38.0], [3.56, 5.13, 38.0], [1.32, 6.96, 37.88], [3.79, 3.3, 37.4], [5.13, 5.6, 37.05], [5.13, 0.99, 37.05], [2.54, 5.6, 36.49], [2.54, 0.99, 36.5], [1.2, 3.3, 36.14], [3.92, 6.96, 35.67], [0.97, 1.46, 35.54], [0.97, 5.13, 35.54], [3.21, 3.3, 35.42], [0.74, 6.96, 34.95], [4.57, 4.67, 34.63], [4.57, 1.93, 34.62], [1.99, 4.66, 34.04], [1.99, 1.93, 34.04], [3.34, 6.96, 33.68], [0.62, 3.29, 33.2], [3.56, 1.52, 33.09], [3.56, 5.08, 33.08], [1.38, 6.96, 32.99], [3.84, 3.3, 32.51], [5.16, 5.59, 32.26], [5.16, 1.0, 32.25], [2.56, 5.57, 31.54], [2.56, 1.02, 31.56], [1.23, 3.28, 31.12], [4.08, 6.99, 30.87], [0.92, 1.44, 30.74], [0.9, 5.12, 30.77], [3.38, 3.29, 30.24], [0.89, 6.96, 30.16], [4.58, 4.94, 29.78], [4.56, 1.65, 29.79]], "relaxed_positions_A": [[2.59, 2.06, 7.38], [0.0, 6.96, 8.74], [5.18, 3.42, 9.02], [2.59, 0.08, 8.77], [2.59, 5.34, 10.44], [2.59, 1.65, 10.82], [0.0, 3.67, 12.45], [0.0, 0.0, 12.45], [2.59, 3.67, 12.45], [2.59, 1.83, 14.28], [2.59, 5.5, 14.28], [0.0, 0.0, 16.12], [0.0, 3.67, 16.12], [2.59, 0.0, 16.12], [2.59, 5.5, 17.95], [2.59, 1.83, 17.95], [0.0, 3.67, 19.78], [0.0, 0.0, 19.78], [2.59, 3.67, 19.78], [2.59, 1.83, 21.62], [2.59, 5.5, 21.62], [0.01, 0.12, 23.39], [0.01, 3.65, 23.44], [2.6, 0.03, 23.5], [2.61, 5.38, 25.02], [2.62, 1.58, 25.69], [0.06, 3.19, 27.79], [0.01, 6.94, 26.57], [2.52, 3.4, 28.44], [2.6, 5.95, 28.28], [1.83, 4.91, 48.58], [1.83, 1.64, 48.58], [3.38, 6.94, 48.25], [0.89, 3.27, 47.91], [3.45, 1.39, 47.71], [3.45, 5.15, 47.71], [1.32, 6.94, 47.82], [3.92, 3.27, 47.63], [5.1, 5.56, 46.84], [5.1, 0.98, 46.84], [2.57, 5.5, 46.15], [2.57, 1.05, 46.15], [1.23, 3.27, 45.92], [3.92, 6.94, 45.46], [0.95, 1.43, 45.32], [0.95, 5.12, 45.32], [3.19, 3.27, 45.16], [0.72, 6.94, 44.72], [4.59, 4.62, 44.36], [4.59, 1.92, 44.36], [1.98, 4.63, 43.8], [1.98, 1.92, 43.8], [3.33, 6.94, 43.45], [0.61, 3.27, 42.98], [3.56, 1.44, 42.86], [3.56, 5.11, 42.86], [1.32, 6.94, 42.74], [3.78, 3.27, 42.26], [5.12, 5.58, 41.91], [5.12, 0.97, 41.91], [2.53, 5.57, 41.36], [2.53, 0.97, 41.36], [1.19, 3.27, 41.0], [3.91, 6.94, 40.53], [0.96, 1.44, 40.41], [0.96, 5.11, 40.41], [3.2, 3.27, 40.28], [0.74, 6.94, 39.81], [4.58, 4.64, 39.46], [4.58, 1.91, 39.46], [1.99, 4.64, 38.9], [1.99, 1.91, 38.9], [3.33, 6.94, 38.55], [0.61, 3.27, 38.08], [3.56, 1.44, 37.95], [3.56, 5.11, 37.95], [1.32, 6.94, 37.83], [3.78, 3.27, 37.36], [5.12, 5.58, 37.0], [5.12, 0.97, 37.0], [2.53, 5.57, 36.45], [2.53, 0.97, 36.45], [1.19, 3.27, 36.1], [3.91, 6.94, 35.62], [0.96, 1.44, 35.5], [0.96, 5.11, 35.5], [3.2, 3.27, 35.38], [0.74, 6.94, 34.9], [4.57, 4.64, 34.57], [4.57, 1.91, 34.57], [1.98, 4.64, 33.98], [1.98, 1.9, 33.99], [3.33, 6.94, 33.62], [0.6, 3.27, 33.17], [3.55, 1.49, 33.04], [3.55, 5.05, 33.03], [1.37, 6.94, 32.95], [3.83, 3.27, 32.44], [5.15, 5.56, 32.22], [5.16, 0.98, 32.21], [2.56, 5.54, 31.48], [2.56, 1.01, 31.5], [1.25, 3.26, 31.07], [4.08, 6.98, 30.81], [0.92, 1.42, 30.7], [0.89, 5.09, 30.74], [3.37, 3.25, 30.22], [0.88, 6.93, 30.12], [4.59, 4.89, 29.74], [4.57, 1.62, 29.75]], "largest_force_eV_per_A": 0.035}, "notes_on_the_results": {"warnings": ["K₃AuO's bare levels, and so the dipole, are those of its partly filled plane, and may be far from a real surface's. So may the line-up, where the crystals hardly bond.", "The joined cell has rearranged, moving an atom of O in K₃AuO by 1.4 Å, and another search could end elsewhere."]}, "run_times": ["structure search with the learned potential PET-MAD and D3 (110 atoms): 278 s on 16 vCPUs (AMD EPYC).", "r²SCAN+rVV10 potentials and edges of a bulk crystal in our DFT code, 2 runs (5 to 20 atoms): 5 s each on 16 vCPUs (AMD EPYC).", "HSE06 band edges of a bulk crystal in our DFT code, 2 runs (5 to 20 atoms): 5 to 11 s each on 16 vCPUs (AMD EPYC).", "r²SCAN+rVV10 relaxation of a slab in our DFT code, 3 runs (30 to 110 atoms): 34 to 170 s each on 16 vCPUs (AMD EPYC, Intel Xeon).", "r²SCAN+rVV10 single point of a slab in our DFT code, 3 runs (30 to 110 atoms): 30 to 167 s each on 16 vCPUs (Intel Xeon)."]}